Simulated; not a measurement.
{"series": "Thermal ALD on Ru(0001) from RuCl4", "what_changes": "the co-reactant", "about": "These values are gathered from the members' own records, and the series may have further members that aren't given here. A pair of members is compared in the methods that have both. The methods disagree on it if two put it in opposite orders, each by more than any stated margin, and it's otherwise too close to tell if one is within that margin. Signs are counted likewise. A percentage is null where the mean size is within the margin. Agreement between methods doesn't show that they're right.", "quantities": [{"quantity": "the lowest temperature at which the film grows, limited or not, in K", "methods_and_checks": ["Our own mean-field simulations of thermal ALD on one face of the film, every 25 °C from 50 to 650 °C, with rate constants from plane-wave DFT: rev-vdW-DF2's structures and vibrations, and each functional's single points. Doses are 10 Pa of the precursor for 2 s and 100 Pa of each co-reactant for 10 s. optB88-vdW is close kin to rev-vdW-DF2, and RPBE has no dispersion, which can give a molecule a false barrier to landing. The model has only the film's own surface and buries free carbon only where a quantity says so, so it can miss the decomposition that ends a real window. It assumes that by-products never return, so that an uphill cycle can run, that a dose of Si or B limits itself, and that just one layer of a compound film can react in a cycle, and mixes freely. It also assumes that H and a co-reactant's own species don't crowd the precursor's, though in DFT's layers they do. Many windows rest on that, so a note gives rev-vdW-DF2's value with shared crowding where it differs. Each cycle has its own list of steps, whose choice can change a carbon-bearing precursor's growth hundreds of times, and decide whether there is any. A full layer can jam, since a step's products need their whole size in it, which can give a false lack of growth. Growth counts as the film's where it's near its composition, the precursor doesn't go on depositing with its residues, and no one foreign solid stays favoured, with over one atom a nm² of its foreign elements on the face, through all the doses (in unlimited growth, the precursor's) of the last cycle, or of most of the last ones where they swing. One usually is after some dose, so a real film may be impure. Growth doesn't count as self-limited where a longer dose of the precursor, or of a co-reactant with Al or Zn, was found to raise the deposit steeply, to several layers. All four functionals put every checked deposition from a halide, a carbonyl or RuO4 too far uphill, by about half of its enthalpy's mean size, so a lack of growth, or etching, may be false even where they agree. This model missed our pass mark against published processes (70% of each outcome right, and temperatures within 50 K, better than guessing their median and 75% in order). So did an earlier version, whose cases guided its changes. It ran at its own doses, on flat faces, and is fitted to no case, but wasn't built blind to any. Growth counted, self-limited or not, at any temperature that the paper tried, unless one foreign solid stayed favoured. The figures are rev-vdW-DF2's. Its new cases are too few for a pass. Of 6 processes that grew the metal, it grew it in 3, but all of those are just old cases with one more dose. In 6 that grew an oxide or a nitride, it grew no metal, but nothing else either. For 7 precursors, its temperatures of decomposition were a mean 219 K from the published ones (42% of the absolute temperature; +162 K with its sign), or 120 K (23%; +40 K) if their carbon can become graphite, against 85 K for guessing their median. Many of the published ones are only upper bounds, and one is disputed. On the old cases, which are no test of the changes, it grew the metal in 19 of the 24 that did (RPBE in 4, and rev-vdW-DF2 in 2 if every adsorbate crowds every other), and wrongly in 3 of the 11 that didn't. It was off by 78 K (16%; +58 K) in 18 lowest reported temperatures of growth, against 47 K for guessing, and by 267 K (50%; +255 K) in 8 of decomposition, or 126 K (24%; +37 K) with graphite, against 86 K. Temperatures outside 50 to 650 °C count as those ends, and without graphite 9 of the 15 precursors didn't decompose below 650 °C. Most of the processes that grew the metal burn the ligands of Ru, Rh or Ir, and none confirms the model's growth from a chloride, or of a silicide or an aluminide. The model also missed our pass mark on published processes for Co, Cu, Ni, Pt, W and four nitrides, with no silicide or aluminide among them. They were listed beforehand, but the model was then changed after runs on closely related cycles, and a few weren't calculated. In rev-vdW-DF2 it grew the metal in 13 of 15 that did (7 if every adsorbate crowds every other, and 4 in RPBE), though two of those were only a Cu precursor's own decomposition. The count stayed at 13 until more of nitrogen's steps were added, which made it 14, but that came after these results had been seen, so the gain is no test. It grew the metal in just 2 of 12 more that had been set aside as poorer tests. It grew a conducting nitride in 2 of 10 that did, and only from 450 °C. Of 28 that gave an oxide, another nitride or nothing, it wrongly grew the conductor in 11 (4 with that crowding), and nothing in 14. With O₂ or O₃ as the only co-reactant, all 12 processes of Co, Cu, Ni and W really gave oxides, but it gave the metal in 7. It was off by a mean 122 K (23% of the absolute temperature; +89 K with its sign) in 11 lowest reported temperatures of growth, most of all on the nitrides, against 79 K for guessing their median. In 11 temperatures of decomposition, many only bounds and none on Cu or Ni, it was off by 264 K (51%; +264 K), or 135 K (26%; +84 K) with graphite, against 66 K. Those figures count as 650 °C the 2 that didn't grow below that, and the 7 that didn't decompose (1 with graphite)."], "members": [{"member": "(CH3)2NNH2", "note": "RuCl3 (which is assumed to be as volatile as RuI3) leaves as fast as its vapour pressure in the model allows at 400 to 600 °C in rev-vdW-DF2; 350 to 600 °C in r²SCAN+rVV10; 425 to 625 °C in optB88-vdW. That rate is an upper bound, and the pressure can be several powers of ten off, so any etching, onset or end of growth there is unsure. Each functional takes free RuCl4 at its own lowest spin, with 0 unpaired electrons in rev-vdW-DF2, but 4 in r²SCAN+rVV10. On the face they all began from rev-vdW-DF2's spin, so one that favours another may bind it too weakly, by up to several tenths of an eV.", "rev-vdW-DF2": 498.0, "r²SCAN+rVV10": 548.0, "optB88-vdW": 498.0, "RPBE": 698.0}, {"member": "(CH3)3CNH2", "note": "RuCl3 (which is assumed to be as volatile as RuI3) leaves as fast as its vapour pressure in the model allows at 400 to 600 °C in rev-vdW-DF2; 350 to 600 °C in r²SCAN+rVV10; 425 to 650 °C in optB88-vdW. That rate is an upper bound, and the pressure can be several powers of ten off, so any etching, onset or end of growth there is unsure. Each functional takes free RuCl4 at its own lowest spin, with 0 unpaired electrons in rev-vdW-DF2, but 4 in r²SCAN+rVV10. On the face they all began from rev-vdW-DF2's spin, so one that favours another may bind it too weakly, by up to several tenths of an eV.", "rev-vdW-DF2": 498.0, "r²SCAN+rVV10": 548.0, "optB88-vdW": 498.0, "RPBE": 698.0}, {"member": "Al(CH3)3", "note": "None up to 923 K in RPBE. The cycles already deposit from 398 K in rev-vdW-DF2 (solid C), 423 K in r²SCAN+rVV10 (solid C), 373 K in optB88-vdW (solid C) and 373 K in RPBE (solid C), and only the favouring of that solid keeps this from counting. How much of it would form wasn't calculated. At 300 °C rev-vdW-DF2 favours solid C after Al(CH3)3, by 1.15 eV an atom. The model keeps such atoms on top, for another dose to remove, so a real film may be less pure, or that solid. RuCl3 (which is assumed to be as volatile as RuI3) leaves as fast as its vapour pressure in the model allows at 400 to 600 °C in rev-vdW-DF2; 350 to 600 °C in r²SCAN+rVV10; 425 to 650 °C in optB88-vdW. That rate is an upper bound, and the pressure can be several powers of ten off, so any etching, onset or end of growth there is unsure. Each functional takes free RuCl4 at its own lowest spin, with 0 unpaired electrons in rev-vdW-DF2, but 4 in r²SCAN+rVV10. On the face they all began from rev-vdW-DF2's spin, so one that favours another may bind it too weakly, by up to several tenths of an eV. At 175 °C in r²SCAN+rVV10 the cycles don't settle, but swing, and their mean is given. Such swings need the model's uniform layer, and may not be real.", "rev-vdW-DF2": 498.0, "r²SCAN+rVV10": 548.0, "optB88-vdW": 498.0}, {"member": "AlH3(N(CH3)3)", "note": "With shared crowding, 523 K. That rate is an upper bound, and the pressure can be several powers of ten off, so any etching, onset or end of growth there is unsure. Each functional takes free RuCl4 at its own lowest spin, with 0 unpaired electrons in rev-vdW-DF2, but 4 in r²SCAN+rVV10. On the face they all began from rev-vdW-DF2's spin, so one that favours another may bind it too weakly, by up to several tenths of an eV. Such swings need the model's uniform layer, and may not be real. Near or below the simulated amounts of AlCl*, DFT's layers rebuild the face or react, so their saturation is unsure, and a real face may go on reacting.", "rev-vdW-DF2": 348.0, "r²SCAN+rVV10": 398.0, "optB88-vdW": 348.0, "RPBE": 373.0}, {"member": "B2H6", "note": "Perhaps lower in RPBE. With shared crowding, 573 K. The cycles already deposit from 348 K in rev-vdW-DF2 (solid Ru2B3) and 373 K in r²SCAN+rVV10 (solid RuB), and only the favouring of that solid keeps this from counting. How much of it would form wasn't calculated. At 275 °C rev-vdW-DF2 favours solid B after B2H6, by 2.32 eV an atom. The model keeps such atoms on top, for another dose to remove, so a real film may be less pure, or that solid. RuCl3 (which is assumed to be as volatile as RuI3) leaves as fast as its vapour pressure in the model allows at 400 to 575 °C in rev-vdW-DF2; 350 to 600 °C in r²SCAN+rVV10; 425 to 625 °C in optB88-vdW. That rate is an upper bound, and the pressure can be several powers of ten off, so any etching, onset or end of growth there is unsure. Each functional takes free RuCl4 at its own lowest spin, with 0 unpaired electrons in rev-vdW-DF2, but 4 in r²SCAN+rVV10. On the face they all began from rev-vdW-DF2's spin, so one that favours another may bind it too weakly, by up to several tenths of an eV.", "rev-vdW-DF2": 448.0, "r²SCAN+rVV10": 523.0, "optB88-vdW": 348.0, "RPBE": 323.0}, {"member": "CH3CH(CH3)OH", "note": "RuCl3 (which is assumed to be as volatile as RuI3) leaves as fast as its vapour pressure in the model allows at 400 to 600 °C in rev-vdW-DF2; 350 to 600 °C in r²SCAN+rVV10; 425 to 650 °C in optB88-vdW. That rate is an upper bound, and the pressure can be several powers of ten off, so any etching, onset or end of growth there is unsure. Each functional takes free RuCl4 at its own lowest spin, with 0 unpaired electrons in rev-vdW-DF2, but 4 in r²SCAN+rVV10. On the face they all began from rev-vdW-DF2's spin, so one that favours another may bind it too weakly, by up to several tenths of an eV.", "rev-vdW-DF2": 498.0, "r²SCAN+rVV10": 548.0, "optB88-vdW": 498.0, "RPBE": 698.0}, {"member": "CH3CH2I and then H2", "note": "With shared crowding, 473 K. RuCl3 (which is assumed to be as volatile as RuI3) leaves as fast as its vapour pressure in the model allows at 400 to 575 °C in rev-vdW-DF2; 350 to 600 °C in r²SCAN+rVV10; 425 to 625 °C in optB88-vdW. That rate is an upper bound, and the pressure can be several powers of ten off, so any etching, onset or end of growth there is unsure. Each functional takes free RuCl4 at its own lowest spin, with 0 unpaired electrons in rev-vdW-DF2, but 4 in r²SCAN+rVV10. On the face they all began from rev-vdW-DF2's spin, so one that favours another may bind it too weakly, by up to several tenths of an eV.", "rev-vdW-DF2": 448.0, "r²SCAN+rVV10": 473.0, "optB88-vdW": 423.0, "RPBE": 473.0}, {"member": "CH3CH2OH", "note": "RuCl3 (which is assumed to be as volatile as RuI3) leaves as fast as its vapour pressure in the model allows at 400 to 600 °C in rev-vdW-DF2; 350 to 600 °C in r²SCAN+rVV10; 425 to 650 °C in optB88-vdW. That rate is an upper bound, and the pressure can be several powers of ten off, so any etching, onset or end of growth there is unsure. Each functional takes free RuCl4 at its own lowest spin, with 0 unpaired electrons in rev-vdW-DF2, but 4 in r²SCAN+rVV10. On the face they all began from rev-vdW-DF2's spin, so one that favours another may bind it too weakly, by up to several tenths of an eV.", "rev-vdW-DF2": 498.0, "r²SCAN+rVV10": 548.0, "optB88-vdW": 498.0, "RPBE": 698.0}, {"member": "CH3OH", "note": "RuCl3 (which is assumed to be as volatile as RuI3) leaves as fast as its vapour pressure in the model allows at 400 to 600 °C in rev-vdW-DF2; 350 to 600 °C in r²SCAN+rVV10; 425 to 625 °C in optB88-vdW. That rate is an upper bound, and the pressure can be several powers of ten off, so any etching, onset or end of growth there is unsure. Each functional takes free RuCl4 at its own lowest spin, with 0 unpaired electrons in rev-vdW-DF2, but 4 in r²SCAN+rVV10. On the face they all began from rev-vdW-DF2's spin, so one that favours another may bind it too weakly, by up to several tenths of an eV.", "rev-vdW-DF2": 498.0, "r²SCAN+rVV10": 548.0, "optB88-vdW": 498.0, "RPBE": 698.0}, {"member": "H2", "note": "With shared crowding, 498 K. RuCl3 (which is assumed to be as volatile as RuI3) leaves as fast as its vapour pressure in the model allows at 400 to 575 °C in rev-vdW-DF2; 350 to 600 °C in r²SCAN+rVV10; 425 to 625 °C in optB88-vdW. That rate is an upper bound, and the pressure can be several powers of ten off, so any etching, onset or end of growth there is unsure. Each functional takes free RuCl4 at its own lowest spin, with 0 unpaired electrons in rev-vdW-DF2, but 4 in r²SCAN+rVV10. On the face they all began from rev-vdW-DF2's spin, so one that favours another may bind it too weakly, by up to several tenths of an eV.", "rev-vdW-DF2": 448.0, "r²SCAN+rVV10": 473.0, "optB88-vdW": 423.0, "RPBE": 473.0}, {"member": "H2O", "note": "None up to 923 K in rev-vdW-DF2, r²SCAN+rVV10 and optB88-vdW. With shared crowding, 473 K. The cycles already deposit from 798 K in rev-vdW-DF2 (solid RuO2), 923 K in r²SCAN+rVV10 (solid RuO2) and 798 K in optB88-vdW (solid RuO2), and only the favouring of that solid keeps this from counting. How much of it would form wasn't calculated. RuCl3 (which is assumed to be as volatile as RuI3) leaves as fast as its vapour pressure in the model allows at 400 to 600 °C in rev-vdW-DF2; 350 to 600 °C in r²SCAN+rVV10; 425 to 650 °C in optB88-vdW. That rate is an upper bound, and the pressure can be several powers of ten off, so any etching, onset or end of growth there is unsure. Each functional takes free RuCl4 at its own lowest spin, with 0 unpaired electrons in rev-vdW-DF2, but 4 in r²SCAN+rVV10. On the face they all began from rev-vdW-DF2's spin, so one that favours another may bind it too weakly, by up to several tenths of an eV. Whether the film grows up to 400 °C in rev-vdW-DF2 is reversed if a metal atom can join or leave the film with one halogen, as at a kink.", "RPBE": 773.0}, {"member": "HCHO", "note": "With shared crowding, 498 K. RuCl3 (which is assumed to be as volatile as RuI3) leaves as fast as its vapour pressure in the model allows at 400 to 600 °C in rev-vdW-DF2; 350 to 600 °C in r²SCAN+rVV10; 425 to 625 °C in optB88-vdW. That rate is an upper bound, and the pressure can be several powers of ten off, so any etching, onset or end of growth there is unsure. Each functional takes free RuCl4 at its own lowest spin, with 0 unpaired electrons in rev-vdW-DF2, but 4 in r²SCAN+rVV10. On the face they all began from rev-vdW-DF2's spin, so one that favours another may bind it too weakly, by up to several tenths of an eV.", "rev-vdW-DF2": 473.0, "r²SCAN+rVV10": 548.0, "optB88-vdW": 498.0, "RPBE": 523.0}, {"member": "HCOOH", "note": "RuCl3 (which is assumed to be as volatile as RuI3) leaves as fast as its vapour pressure in the model allows at 400 to 600 °C in rev-vdW-DF2; 350 to 600 °C in r²SCAN+rVV10; 425 to 650 °C in optB88-vdW. That rate is an upper bound, and the pressure can be several powers of ten off, so any etching, onset or end of growth there is unsure. Each functional takes free RuCl4 at its own lowest spin, with 0 unpaired electrons in rev-vdW-DF2, but 4 in r²SCAN+rVV10. On the face they all began from rev-vdW-DF2's spin, so one that favours another may bind it too weakly, by up to several tenths of an eV.", "rev-vdW-DF2": 498.0, "r²SCAN+rVV10": 523.0, "optB88-vdW": 498.0, "RPBE": 573.0}, {"member": "HI and then H2", "note": "Perhaps lower in rev-vdW-DF2. With shared crowding, 423 K. RuCl3 (which is assumed to be as volatile as RuI3) leaves as fast as its vapour pressure in the model allows at 400 to 575 °C in rev-vdW-DF2; 350 to 600 °C in r²SCAN+rVV10; 425 to 625 °C in optB88-vdW. That rate is an upper bound, and the pressure can be several powers of ten off, so any etching, onset or end of growth there is unsure. Each functional takes free RuCl4 at its own lowest spin, with 0 unpaired electrons in rev-vdW-DF2, but 4 in r²SCAN+rVV10. On the face they all began from rev-vdW-DF2's spin, so one that favours another may bind it too weakly, by up to several tenths of an eV.", "rev-vdW-DF2": 323.0, "r²SCAN+rVV10": 373.0, "optB88-vdW": 348.0, "RPBE": 473.0}, {"member": "N2H4", "note": "Its outcome depends on steps whose tops weren't found. RuCl3 (which is assumed to be as volatile as RuI3) leaves as fast as its vapour pressure in the model allows at 400 to 575 °C in rev-vdW-DF2; 350 to 600 °C in r²SCAN+rVV10; 425 to 625 °C in optB88-vdW. That rate is an upper bound, and the pressure can be several powers of ten off, so any etching, onset or end of growth there is unsure. Each functional takes free RuCl4 at its own lowest spin, with 0 unpaired electrons in rev-vdW-DF2, but 4 in r²SCAN+rVV10. On the face they all began from rev-vdW-DF2's spin, so one that favours another may bind it too weakly, by up to several tenths of an eV.", "rev-vdW-DF2": 498.0, "r²SCAN+rVV10": 548.0, "optB88-vdW": 498.0, "RPBE": 623.0}, {"member": "NH3", "note": "RuCl3 (which is assumed to be as volatile as RuI3) leaves as fast as its vapour pressure in the model allows at 400 to 575 °C in rev-vdW-DF2; 350 to 600 °C in r²SCAN+rVV10; 425 to 625 °C in optB88-vdW. That rate is an upper bound, and the pressure can be several powers of ten off, so any etching, onset or end of growth there is unsure. Each functional takes free RuCl4 at its own lowest spin, with 0 unpaired electrons in rev-vdW-DF2, but 4 in r²SCAN+rVV10. On the face they all began from rev-vdW-DF2's spin, so one that favours another may bind it too weakly, by up to several tenths of an eV.", "rev-vdW-DF2": 498.0, "r²SCAN+rVV10": 548.0, "optB88-vdW": 498.0, "RPBE": 698.0}, {"member": "NH3 and then H2", "note": "With shared crowding, 473 K. RuCl3 (which is assumed to be as volatile as RuI3) leaves as fast as its vapour pressure in the model allows at 400 to 575 °C in rev-vdW-DF2; 350 to 600 °C in r²SCAN+rVV10; 425 to 625 °C in optB88-vdW. That rate is an upper bound, and the pressure can be several powers of ten off, so any etching, onset or end of growth there is unsure. Each functional takes free RuCl4 at its own lowest spin, with 0 unpaired electrons in rev-vdW-DF2, but 4 in r²SCAN+rVV10. On the face they all began from rev-vdW-DF2's spin, so one that favours another may bind it too weakly, by up to several tenths of an eV.", "rev-vdW-DF2": 448.0, "r²SCAN+rVV10": 473.0, "optB88-vdW": 423.0, "RPBE": 473.0}, {"member": "O2", "note": "None up to 923 K in r²SCAN+rVV10, optB88-vdW and RPBE. The cycles already deposit from 798 K in rev-vdW-DF2 (solid RuO2), 923 K in r²SCAN+rVV10 (solid RuO2) and 798 K in optB88-vdW (solid RuO2), and only the favouring of that solid keeps this from counting. How much of it would form wasn't calculated. RuCl3 (which is assumed to be as volatile as RuI3) or RuO2 leaves as fast as its vapour pressure in the model allows at 400 to 600 °C in rev-vdW-DF2; 350 to 600 °C in r²SCAN+rVV10; 425 to 625 °C in optB88-vdW; 500 °C in RPBE. That rate is an upper bound, and the pressure can be several powers of ten off, so any etching, onset or end of growth there is unsure. Each functional takes free RuCl4 at its own lowest spin, with 0 unpaired electrons in rev-vdW-DF2, but 4 in r²SCAN+rVV10. On the face they all began from rev-vdW-DF2's spin, so one that favours another may bind it too weakly, by up to several tenths of an eV. Up to 400 °C the film is etched as RuCl3 (which is assumed to be as volatile as RuI3) in only some functionals (375 to 400 °C in RPBE), so that may be their error. Up to 400 °C the film is etched as RuO4 in only some functionals (350 °C in RPBE), so that may be their error.", "rev-vdW-DF2": 873.0}, {"member": "O2 and then CH3OH", "note": "None up to 923 K in r²SCAN+rVV10, optB88-vdW and RPBE. The cycles already deposit from 773 K in rev-vdW-DF2 (solid RuO2), 923 K in r²SCAN+rVV10 (solid RuO2) and 773 K in optB88-vdW (solid RuO2), and only the favouring of that solid keeps this from counting. How much of it would form wasn't calculated. RuCl3 (which is assumed to be as volatile as RuI3) or RuO2 leaves as fast as its vapour pressure in the model allows at 400 to 600 °C in rev-vdW-DF2; 350 to 600 °C in r²SCAN+rVV10; 425 to 625 °C in optB88-vdW; 500 °C in RPBE. That rate is an upper bound, and the pressure can be several powers of ten off, so any etching, onset or end of growth there is unsure. Each functional takes free RuCl4 at its own lowest spin, with 0 unpaired electrons in rev-vdW-DF2, but 4 in r²SCAN+rVV10. On the face they all began from rev-vdW-DF2's spin, so one that favours another may bind it too weakly, by up to several tenths of an eV. Up to 400 °C the film is etched as RuO4 in only some functionals (350 °C in RPBE), so that may be their error. Up to 400 °C the film is etched as RuCl3 (which is assumed to be as volatile as RuI3) in only some functionals (375 to 400 °C in RPBE), so that may be their error.", "rev-vdW-DF2": 848.0}, {"member": "O2 and then H2", "note": "With shared crowding, 648 K. The model keeps such atoms on top, for another dose to remove, so a real film may be less pure, or that solid. RuCl3 (which is assumed to be as volatile as RuI3) or RuO2 leaves as fast as its vapour pressure in the model allows at 400 to 575 °C in rev-vdW-DF2; 350 to 600 °C in r²SCAN+rVV10; 425 to 625 °C in optB88-vdW; 500 °C in RPBE. That rate is an upper bound, and the pressure can be several powers of ten off, so any etching, onset or end of growth there is unsure. Each functional takes free RuCl4 at its own lowest spin, with 0 unpaired electrons in rev-vdW-DF2, but 4 in r²SCAN+rVV10. On the face they all began from rev-vdW-DF2's spin, so one that favours another may bind it too weakly, by up to several tenths of an eV. Up to 400 °C the film is etched as RuO4 in only some functionals (400 °C in RPBE), so that may be their error.", "rev-vdW-DF2": 448.0, "r²SCAN+rVV10": 473.0, "optB88-vdW": 473.0, "RPBE": 473.0}, {"member": "O2 and then NH3", "note": "None up to 923 K in r²SCAN+rVV10, optB88-vdW and RPBE. With shared crowding, 848 K. The cycles already deposit from 623 K in rev-vdW-DF2 (solid RuO2), 673 K in r²SCAN+rVV10 (solid RuO2) and 648 K in optB88-vdW (solid RuO2), and only the favouring of that solid keeps this from counting. How much of it would form wasn't calculated. RuCl3 (which is assumed to be as volatile as RuI3) or RuO2 leaves as fast as its vapour pressure in the model allows at 400 to 600 °C in rev-vdW-DF2; 350 to 600 °C in r²SCAN+rVV10; 425 to 625 °C in optB88-vdW; 500 °C in RPBE. That rate is an upper bound, and the pressure can be several powers of ten off, so any etching, onset or end of growth there is unsure. Each functional takes free RuCl4 at its own lowest spin, with 0 unpaired electrons in rev-vdW-DF2, but 4 in r²SCAN+rVV10. On the face they all began from rev-vdW-DF2's spin, so one that favours another may bind it too weakly, by up to several tenths of an eV. Up to 400 °C the film is etched as RuO4 in only some functionals (350 °C in RPBE), so that may be their error. Up to 400 °C the film is etched as RuCl3 (which is assumed to be as volatile as RuI3) in only some functionals (375 to 400 °C in RPBE), so that may be their error.", "rev-vdW-DF2": 773.0}, {"member": "Si2H6", "note": "Perhaps lower in RPBE. With shared crowding, 723 K. The cycles already deposit from 323 K in rev-vdW-DF2 (solid Ru2Si3), 373 K in r²SCAN+rVV10 (solid Ru2Si3) and 323 K in optB88-vdW (solid Ru2Si3), and only the favouring of that solid keeps this from counting. How much of it would form wasn't calculated. At 275 °C rev-vdW-DF2 favours solid Ru2Si3 after Si2H6, by 1.09 eV an atom. The model keeps such atoms on top, for another dose to remove, so a real film may be less pure, or that solid. RuCl3 (which is assumed to be as volatile as RuI3) leaves as fast as its vapour pressure in the model allows at 400 to 575 °C in rev-vdW-DF2; 350 to 600 °C in r²SCAN+rVV10; 425 to 625 °C in optB88-vdW. That rate is an upper bound, and the pressure can be several powers of ten off, so any etching, onset or end of growth there is unsure. Each functional takes free RuCl4 at its own lowest spin, with 0 unpaired electrons in rev-vdW-DF2, but 4 in r²SCAN+rVV10. On the face they all began from rev-vdW-DF2's spin, so one that favours another may bind it too weakly, by up to several tenths of an eV.", "rev-vdW-DF2": 498.0, "r²SCAN+rVV10": 573.0, "optB88-vdW": 473.0, "RPBE": 323.0}, {"member": "SiH(CH3)3", "note": "None up to 923 K in rev-vdW-DF2 and r²SCAN+rVV10. With shared crowding, 498 K. The cycles already deposit from 448 K in rev-vdW-DF2 (solid C) and 498 K in r²SCAN+rVV10 (solid C), and only the favouring of that solid keeps this from counting. How much of it would form wasn't calculated. RuCl3 (which is assumed to be as volatile as RuI3) leaves as fast as its vapour pressure in the model allows at 400 to 600 °C in rev-vdW-DF2; 350 to 600 °C in r²SCAN+rVV10; 425 to 650 °C in optB88-vdW. That rate is an upper bound, and the pressure can be several powers of ten off, so any etching, onset or end of growth there is unsure. Each functional takes free RuCl4 at its own lowest spin, with 0 unpaired electrons in rev-vdW-DF2, but 4 in r²SCAN+rVV10. On the face they all began from rev-vdW-DF2's spin, so one that favours another may bind it too weakly, by up to several tenths of an eV.", "optB88-vdW": 448.0, "RPBE": 498.0}, {"member": "SiH4", "note": "Perhaps lower in RPBE. With shared crowding, 698 K. The cycles already deposit from 323 K in rev-vdW-DF2 (solid Ru2Si3), 373 K in r²SCAN+rVV10 (solid Ru2Si3) and 323 K in optB88-vdW (solid Ru2Si3), and only the favouring of that solid keeps this from counting. How much of it would form wasn't calculated. At 275 °C rev-vdW-DF2 favours solid Ru2Si3 after SiH4, by 1.06 eV an atom. The model keeps such atoms on top, for another dose to remove, so a real film may be less pure, or that solid. RuCl3 (which is assumed to be as volatile as RuI3) leaves as fast as its vapour pressure in the model allows at 400 to 575 °C in rev-vdW-DF2; 350 to 600 °C in r²SCAN+rVV10; 425 to 625 °C in optB88-vdW. That rate is an upper bound, and the pressure can be several powers of ten off, so any etching, onset or end of growth there is unsure. Each functional takes free RuCl4 at its own lowest spin, with 0 unpaired electrons in rev-vdW-DF2, but 4 in r²SCAN+rVV10. On the face they all began from rev-vdW-DF2's spin, so one that favours another may bind it too weakly, by up to several tenths of an eV.", "rev-vdW-DF2": 498.0, "r²SCAN+rVV10": 573.0, "optB88-vdW": 473.0, "RPBE": 323.0}, {"member": "Zn(C2H5)2", "note": "None up to 923 K in rev-vdW-DF2, r²SCAN+rVV10 and RPBE. Perhaps lower in optB88-vdW. With shared crowding, 498 K. The cycles already deposit from 348 K in rev-vdW-DF2 (solid C), 923 K in r²SCAN+rVV10 (solid C) and 323 K in RPBE (solid C), and only the favouring of that solid keeps this from counting. How much of it would form wasn't calculated. In r²SCAN+rVV10 the equations couldn't be integrated at some temperatures up to 400 °C, which count as giving no growth. That rate is an upper bound, and the pressure can be several powers of ten off, so any etching, onset or end of growth there is unsure. Each functional takes free RuCl4 at its own lowest spin, with 0 unpaired electrons in rev-vdW-DF2, but 4 in r²SCAN+rVV10. On the face they all began from rev-vdW-DF2's spin, so one that favours another may bind it too weakly, by up to several tenths of an eV. A functional was run so long at one temperature at most, so growth may start late at others too.", "optB88-vdW": 323.0}, {"member": "chd", "note": "RuCl3 (which is assumed to be as volatile as RuI3) leaves as fast as its vapour pressure in the model allows at 400 to 600 °C in rev-vdW-DF2; 350 to 600 °C in r²SCAN+rVV10; 425 to 600 °C in optB88-vdW. That rate is an upper bound, and the pressure can be several powers of ten off, so any etching, onset or end of growth there is unsure. Each functional takes free RuCl4 at its own lowest spin, with 0 unpaired electrons in rev-vdW-DF2, but 4 in r²SCAN+rVV10. On the face they all began from rev-vdW-DF2's spin, so one that favours another may bind it too weakly, by up to several tenths of an eV.", "rev-vdW-DF2": 498.0, "r²SCAN+rVV10": 548.0, "optB88-vdW": 498.0, "RPBE": 673.0}], "agreement": {"all methods but RPBE": {"on_each_member's_sign": {"agree": 20, "disagree": 0}, "on_each_pair's_order": {"agree": 72, "disagree": 4, "too_close_to_tell": 114}}, "all methods": {"on_each_member's_sign": {"agree": 21, "disagree": 0}, "on_each_pair's_order": {"agree": 67, "disagree": 20, "too_close_to_tell": 122}}, "optB88-vdW against rev-vdW-DF2": {"on_each_member's_sign": {"agree": 20, "disagree": 0}, "on_each_pair's_order": {"agree": 82, "disagree": 0, "too_close_to_tell": 108}, "mean_difference": -7.5, "mean_absolute_difference_as_percent_of_the_mean_size": 3.2, "mean_absolute_difference_in_changes_between_members_as_percent_of_their_mean_size": 54.9}, "r²SCAN+rVV10 against rev-vdW-DF2": {"on_each_member's_sign": {"agree": 20, "disagree": 0}, "on_each_pair's_order": {"agree": 86, "disagree": 0, "too_close_to_tell": 104}, "mean_difference": 48.8, "mean_absolute_difference_as_percent_of_the_mean_size": 10.4, "mean_absolute_difference_in_changes_between_members_as_percent_of_their_mean_size": 39.7}, "RPBE against rev-vdW-DF2": {"on_each_member's_sign": {"agree": 19, "disagree": 0}, "on_each_pair's_order": {"agree": 69, "disagree": 14, "too_close_to_tell": 88}, "mean_absolute_difference_as_percent_of_the_mean_size": 26.8, "mean_absolute_difference_in_changes_between_members_as_percent_of_their_mean_size": 295.7}}}, {"quantity": "the width of the film's window of self-limited growth up to 400 °C, in K (25 for each temperature in it)", "methods_and_checks": ["Our own mean-field simulations of thermal ALD on one face of the film, every 25 °C from 50 to 650 °C, with rate constants from plane-wave DFT: rev-vdW-DF2's structures and vibrations, and each functional's single points. Doses are 10 Pa of the precursor for 2 s and 100 Pa of each co-reactant for 10 s. optB88-vdW is close kin to rev-vdW-DF2, and RPBE has no dispersion, which can give a molecule a false barrier to landing. The model has only the film's own surface and buries free carbon only where a quantity says so, so it can miss the decomposition that ends a real window. It assumes that by-products never return, so that an uphill cycle can run, that a dose of Si or B limits itself, and that just one layer of a compound film can react in a cycle, and mixes freely. It also assumes that H and a co-reactant's own species don't crowd the precursor's, though in DFT's layers they do. Many windows rest on that, so a note gives rev-vdW-DF2's value with shared crowding where it differs. Each cycle has its own list of steps, whose choice can change a carbon-bearing precursor's growth hundreds of times, and decide whether there is any. A full layer can jam, since a step's products need their whole size in it, which can give a false lack of growth. Growth counts as the film's where it's near its composition, the precursor doesn't go on depositing with its residues, and no one foreign solid stays favoured, with over one atom a nm² of its foreign elements on the face, through all the doses (in unlimited growth, the precursor's) of the last cycle, or of most of the last ones where they swing. One usually is after some dose, so a real film may be impure. Growth doesn't count as self-limited where a longer dose of the precursor, or of a co-reactant with Al or Zn, was found to raise the deposit steeply, to several layers. All four functionals put every checked deposition from a halide, a carbonyl or RuO4 too far uphill, by about half of its enthalpy's mean size, so a lack of growth, or etching, may be false even where they agree. This model missed our pass mark against published processes (70% of each outcome right, and temperatures within 50 K, better than guessing their median and 75% in order). So did an earlier version, whose cases guided its changes. It ran at its own doses, on flat faces, and is fitted to no case, but wasn't built blind to any. Growth counted, self-limited or not, at any temperature that the paper tried, unless one foreign solid stayed favoured. The figures are rev-vdW-DF2's. Its new cases are too few for a pass. Of 6 processes that grew the metal, it grew it in 3, but all of those are just old cases with one more dose. In 6 that grew an oxide or a nitride, it grew no metal, but nothing else either. For 7 precursors, its temperatures of decomposition were a mean 219 K from the published ones (42% of the absolute temperature; +162 K with its sign), or 120 K (23%; +40 K) if their carbon can become graphite, against 85 K for guessing their median. Many of the published ones are only upper bounds, and one is disputed. On the old cases, which are no test of the changes, it grew the metal in 19 of the 24 that did (RPBE in 4, and rev-vdW-DF2 in 2 if every adsorbate crowds every other), and wrongly in 3 of the 11 that didn't. It was off by 78 K (16%; +58 K) in 18 lowest reported temperatures of growth, against 47 K for guessing, and by 267 K (50%; +255 K) in 8 of decomposition, or 126 K (24%; +37 K) with graphite, against 86 K. Temperatures outside 50 to 650 °C count as those ends, and without graphite 9 of the 15 precursors didn't decompose below 650 °C. Most of the processes that grew the metal burn the ligands of Ru, Rh or Ir, and none confirms the model's growth from a chloride, or of a silicide or an aluminide. The model also missed our pass mark on published processes for Co, Cu, Ni, Pt, W and four nitrides, with no silicide or aluminide among them. They were listed beforehand, but the model was then changed after runs on closely related cycles, and a few weren't calculated. In rev-vdW-DF2 it grew the metal in 13 of 15 that did (7 if every adsorbate crowds every other, and 4 in RPBE), though two of those were only a Cu precursor's own decomposition. The count stayed at 13 until more of nitrogen's steps were added, which made it 14, but that came after these results had been seen, so the gain is no test. It grew the metal in just 2 of 12 more that had been set aside as poorer tests. It grew a conducting nitride in 2 of 10 that did, and only from 450 °C. Of 28 that gave an oxide, another nitride or nothing, it wrongly grew the conductor in 11 (4 with that crowding), and nothing in 14. With O₂ or O₃ as the only co-reactant, all 12 processes of Co, Cu, Ni and W really gave oxides, but it gave the metal in 7. It was off by a mean 122 K (23% of the absolute temperature; +89 K with its sign) in 11 lowest reported temperatures of growth, most of all on the nitrides, against 79 K for guessing their median. In 11 temperatures of decomposition, many only bounds and none on Cu or Ni, it was off by 264 K (51%; +264 K), or 135 K (26%; +84 K) with graphite, against 66 K. Those figures count as 650 °C the 2 that didn't grow below that, and the 7 that didn't decompose (1 with graphite)."], "members": [{"member": "(CH3)2NNH2", "note": "RuCl3 (which is assumed to be as volatile as RuI3) leaves as fast as its vapour pressure in the model allows at 400 to 600 °C in rev-vdW-DF2; 350 to 600 °C in r²SCAN+rVV10; 425 to 625 °C in optB88-vdW. That rate is an upper bound, and the pressure can be several powers of ten off, so any etching, onset or end of growth there is unsure. Each functional takes free RuCl4 at its own lowest spin, with 0 unpaired electrons in rev-vdW-DF2, but 4 in r²SCAN+rVV10. On the face they all began from rev-vdW-DF2's spin, so one that favours another may bind it too weakly, by up to several tenths of an eV.", "rev-vdW-DF2": 0.0, "r²SCAN+rVV10": 0.0, "optB88-vdW": 0.0, "RPBE": 0.0}, {"member": "(CH3)3CNH2", "note": "RuCl3 (which is assumed to be as volatile as RuI3) leaves as fast as its vapour pressure in the model allows at 400 to 600 °C in rev-vdW-DF2; 350 to 600 °C in r²SCAN+rVV10; 425 to 650 °C in optB88-vdW. That rate is an upper bound, and the pressure can be several powers of ten off, so any etching, onset or end of growth there is unsure. Each functional takes free RuCl4 at its own lowest spin, with 0 unpaired electrons in rev-vdW-DF2, but 4 in r²SCAN+rVV10. On the face they all began from rev-vdW-DF2's spin, so one that favours another may bind it too weakly, by up to several tenths of an eV.", "rev-vdW-DF2": 0.0, "r²SCAN+rVV10": 0.0, "optB88-vdW": 0.0, "RPBE": 0.0}, {"member": "Al(CH3)3", "note": "With shared crowding, 0 K. At 300 °C rev-vdW-DF2 favours solid C after Al(CH3)3, by 1.15 eV an atom. The model keeps such atoms on top, for another dose to remove, so a real film may be less pure, or that solid. RuCl3 (which is assumed to be as volatile as RuI3) leaves as fast as its vapour pressure in the model allows at 400 to 600 °C in rev-vdW-DF2; 350 to 600 °C in r²SCAN+rVV10; 425 to 650 °C in optB88-vdW. That rate is an upper bound, and the pressure can be several powers of ten off, so any etching, onset or end of growth there is unsure. Each functional takes free RuCl4 at its own lowest spin, with 0 unpaired electrons in rev-vdW-DF2, but 4 in r²SCAN+rVV10. On the face they all began from rev-vdW-DF2's spin, so one that favours another may bind it too weakly, by up to several tenths of an eV. At 175 °C in r²SCAN+rVV10 the cycles don't settle, but swing, and their mean is given. Such swings need the model's uniform layer, and may not be real.", "rev-vdW-DF2": 150.0, "optB88-vdW": 100.0, "RPBE": 0.0}, {"member": "AlH3(N(CH3)3)", "note": "With shared crowding, 75 K. That rate is an upper bound, and the pressure can be several powers of ten off, so any etching, onset or end of growth there is unsure. Each functional takes free RuCl4 at its own lowest spin, with 0 unpaired electrons in rev-vdW-DF2, but 4 in r²SCAN+rVV10. On the face they all began from rev-vdW-DF2's spin, so one that favours another may bind it too weakly, by up to several tenths of an eV. Such swings need the model's uniform layer, and may not be real. Near or below the simulated amounts of AlCl*, DFT's layers rebuild the face or react, so their saturation is unsure, and a real face may go on reacting.", "rev-vdW-DF2": 0.0, "r²SCAN+rVV10": 0.0, "optB88-vdW": 0.0, "RPBE": 0.0}, {"member": "B2H6", "note": "With shared crowding, 75 K. At 275 °C rev-vdW-DF2 favours solid B after B2H6, by 2.32 eV an atom. The model keeps such atoms on top, for another dose to remove, so a real film may be less pure, or that solid. RuCl3 (which is assumed to be as volatile as RuI3) leaves as fast as its vapour pressure in the model allows at 400 to 575 °C in rev-vdW-DF2; 350 to 600 °C in r²SCAN+rVV10; 425 to 625 °C in optB88-vdW. That rate is an upper bound, and the pressure can be several powers of ten off, so any etching, onset or end of growth there is unsure. Each functional takes free RuCl4 at its own lowest spin, with 0 unpaired electrons in rev-vdW-DF2, but 4 in r²SCAN+rVV10. On the face they all began from rev-vdW-DF2's spin, so one that favours another may bind it too weakly, by up to several tenths of an eV.", "r²SCAN+rVV10": 175.0, "RPBE": 375.0}, {"member": "CH3CH(CH3)OH", "note": "RuCl3 (which is assumed to be as volatile as RuI3) leaves as fast as its vapour pressure in the model allows at 400 to 600 °C in rev-vdW-DF2; 350 to 600 °C in r²SCAN+rVV10; 425 to 650 °C in optB88-vdW. That rate is an upper bound, and the pressure can be several powers of ten off, so any etching, onset or end of growth there is unsure. Each functional takes free RuCl4 at its own lowest spin, with 0 unpaired electrons in rev-vdW-DF2, but 4 in r²SCAN+rVV10. On the face they all began from rev-vdW-DF2's spin, so one that favours another may bind it too weakly, by up to several tenths of an eV.", "rev-vdW-DF2": 0.0, "r²SCAN+rVV10": 0.0, "optB88-vdW": 0.0, "RPBE": 0.0}, {"member": "CH3CH2I and then H2", "note": "With shared crowding, 0 K. RuCl3 (which is assumed to be as volatile as RuI3) leaves as fast as its vapour pressure in the model allows at 400 to 575 °C in rev-vdW-DF2; 350 to 600 °C in r²SCAN+rVV10; 425 to 625 °C in optB88-vdW. That rate is an upper bound, and the pressure can be several powers of ten off, so any etching, onset or end of growth there is unsure. Each functional takes free RuCl4 at its own lowest spin, with 0 unpaired electrons in rev-vdW-DF2, but 4 in r²SCAN+rVV10. On the face they all began from rev-vdW-DF2's spin, so one that favours another may bind it too weakly, by up to several tenths of an eV.", "optB88-vdW": 100.0}, {"member": "CH3CH2OH", "note": "RuCl3 (which is assumed to be as volatile as RuI3) leaves as fast as its vapour pressure in the model allows at 400 to 600 °C in rev-vdW-DF2; 350 to 600 °C in r²SCAN+rVV10; 425 to 650 °C in optB88-vdW. That rate is an upper bound, and the pressure can be several powers of ten off, so any etching, onset or end of growth there is unsure. Each functional takes free RuCl4 at its own lowest spin, with 0 unpaired electrons in rev-vdW-DF2, but 4 in r²SCAN+rVV10. On the face they all began from rev-vdW-DF2's spin, so one that favours another may bind it too weakly, by up to several tenths of an eV.", "rev-vdW-DF2": 0.0, "r²SCAN+rVV10": 0.0, "optB88-vdW": 0.0, "RPBE": 0.0}, {"member": "CH3OH", "note": "RuCl3 (which is assumed to be as volatile as RuI3) leaves as fast as its vapour pressure in the model allows at 400 to 600 °C in rev-vdW-DF2; 350 to 600 °C in r²SCAN+rVV10; 425 to 625 °C in optB88-vdW. That rate is an upper bound, and the pressure can be several powers of ten off, so any etching, onset or end of growth there is unsure. Each functional takes free RuCl4 at its own lowest spin, with 0 unpaired electrons in rev-vdW-DF2, but 4 in r²SCAN+rVV10. On the face they all began from rev-vdW-DF2's spin, so one that favours another may bind it too weakly, by up to several tenths of an eV.", "rev-vdW-DF2": 0.0, "r²SCAN+rVV10": 0.0, "optB88-vdW": 0.0, "RPBE": 0.0}, {"member": "H2", "note": "With shared crowding, 0 K. RuCl3 (which is assumed to be as volatile as RuI3) leaves as fast as its vapour pressure in the model allows at 400 to 575 °C in rev-vdW-DF2; 350 to 600 °C in r²SCAN+rVV10; 425 to 625 °C in optB88-vdW. That rate is an upper bound, and the pressure can be several powers of ten off, so any etching, onset or end of growth there is unsure. Each functional takes free RuCl4 at its own lowest spin, with 0 unpaired electrons in rev-vdW-DF2, but 4 in r²SCAN+rVV10. On the face they all began from rev-vdW-DF2's spin, so one that favours another may bind it too weakly, by up to several tenths of an eV.", "optB88-vdW": 100.0}, {"member": "H2O", "note": "RuCl3 (which is assumed to be as volatile as RuI3) leaves as fast as its vapour pressure in the model allows at 400 to 600 °C in rev-vdW-DF2; 350 to 600 °C in r²SCAN+rVV10; 425 to 650 °C in optB88-vdW. That rate is an upper bound, and the pressure can be several powers of ten off, so any etching, onset or end of growth there is unsure. Each functional takes free RuCl4 at its own lowest spin, with 0 unpaired electrons in rev-vdW-DF2, but 4 in r²SCAN+rVV10. On the face they all began from rev-vdW-DF2's spin, so one that favours another may bind it too weakly, by up to several tenths of an eV. Whether the film grows up to 400 °C in rev-vdW-DF2 is reversed if a metal atom can join or leave the film with one halogen, as at a kink.", "rev-vdW-DF2": 0.0, "r²SCAN+rVV10": 0.0, "optB88-vdW": 0.0, "RPBE": 0.0}, {"member": "HCHO", "note": "RuCl3 (which is assumed to be as volatile as RuI3) leaves as fast as its vapour pressure in the model allows at 400 to 600 °C in rev-vdW-DF2; 350 to 600 °C in r²SCAN+rVV10; 425 to 625 °C in optB88-vdW. That rate is an upper bound, and the pressure can be several powers of ten off, so any etching, onset or end of growth there is unsure. Each functional takes free RuCl4 at its own lowest spin, with 0 unpaired electrons in rev-vdW-DF2, but 4 in r²SCAN+rVV10. On the face they all began from rev-vdW-DF2's spin, so one that favours another may bind it too weakly, by up to several tenths of an eV.", "rev-vdW-DF2": 0.0, "r²SCAN+rVV10": 50.0, "optB88-vdW": 0.0, "RPBE": 150.0}, {"member": "HCOOH", "note": "RuCl3 (which is assumed to be as volatile as RuI3) leaves as fast as its vapour pressure in the model allows at 400 to 600 °C in rev-vdW-DF2; 350 to 600 °C in r²SCAN+rVV10; 425 to 650 °C in optB88-vdW. That rate is an upper bound, and the pressure can be several powers of ten off, so any etching, onset or end of growth there is unsure. Each functional takes free RuCl4 at its own lowest spin, with 0 unpaired electrons in rev-vdW-DF2, but 4 in r²SCAN+rVV10. On the face they all began from rev-vdW-DF2's spin, so one that favours another may bind it too weakly, by up to several tenths of an eV.", "rev-vdW-DF2": 0.0, "optB88-vdW": 0.0}, {"member": "HI and then H2", "note": "With shared crowding, 100 K. RuCl3 (which is assumed to be as volatile as RuI3) leaves as fast as its vapour pressure in the model allows at 400 to 575 °C in rev-vdW-DF2; 350 to 600 °C in r²SCAN+rVV10; 425 to 625 °C in optB88-vdW. That rate is an upper bound, and the pressure can be several powers of ten off, so any etching, onset or end of growth there is unsure. Each functional takes free RuCl4 at its own lowest spin, with 0 unpaired electrons in rev-vdW-DF2, but 4 in r²SCAN+rVV10. On the face they all began from rev-vdW-DF2's spin, so one that favours another may bind it too weakly, by up to several tenths of an eV."}, {"member": "N2H4", "note": "Its outcome depends on steps whose tops weren't found. RuCl3 (which is assumed to be as volatile as RuI3) leaves as fast as its vapour pressure in the model allows at 400 to 575 °C in rev-vdW-DF2; 350 to 600 °C in r²SCAN+rVV10; 425 to 625 °C in optB88-vdW. That rate is an upper bound, and the pressure can be several powers of ten off, so any etching, onset or end of growth there is unsure. Each functional takes free RuCl4 at its own lowest spin, with 0 unpaired electrons in rev-vdW-DF2, but 4 in r²SCAN+rVV10. On the face they all began from rev-vdW-DF2's spin, so one that favours another may bind it too weakly, by up to several tenths of an eV.", "rev-vdW-DF2": 0.0, "r²SCAN+rVV10": 0.0, "optB88-vdW": 0.0}, {"member": "NH3", "note": "RuCl3 (which is assumed to be as volatile as RuI3) leaves as fast as its vapour pressure in the model allows at 400 to 575 °C in rev-vdW-DF2; 350 to 600 °C in r²SCAN+rVV10; 425 to 625 °C in optB88-vdW. That rate is an upper bound, and the pressure can be several powers of ten off, so any etching, onset or end of growth there is unsure. Each functional takes free RuCl4 at its own lowest spin, with 0 unpaired electrons in rev-vdW-DF2, but 4 in r²SCAN+rVV10. On the face they all began from rev-vdW-DF2's spin, so one that favours another may bind it too weakly, by up to several tenths of an eV.", "rev-vdW-DF2": 0.0, "r²SCAN+rVV10": 0.0, "optB88-vdW": 0.0, "RPBE": 0.0}, {"member": "NH3 and then H2", "note": "With shared crowding, 0 K. RuCl3 (which is assumed to be as volatile as RuI3) leaves as fast as its vapour pressure in the model allows at 400 to 575 °C in rev-vdW-DF2; 350 to 600 °C in r²SCAN+rVV10; 425 to 625 °C in optB88-vdW. That rate is an upper bound, and the pressure can be several powers of ten off, so any etching, onset or end of growth there is unsure. Each functional takes free RuCl4 at its own lowest spin, with 0 unpaired electrons in rev-vdW-DF2, but 4 in r²SCAN+rVV10. On the face they all began from rev-vdW-DF2's spin, so one that favours another may bind it too weakly, by up to several tenths of an eV.", "optB88-vdW": 100.0}, {"member": "O2", "note": "RuCl3 (which is assumed to be as volatile as RuI3) or RuO2 leaves as fast as its vapour pressure in the model allows at 400 to 600 °C in rev-vdW-DF2; 350 to 600 °C in r²SCAN+rVV10; 425 to 625 °C in optB88-vdW; 500 °C in RPBE. That rate is an upper bound, and the pressure can be several powers of ten off, so any etching, onset or end of growth there is unsure. Each functional takes free RuCl4 at its own lowest spin, with 0 unpaired electrons in rev-vdW-DF2, but 4 in r²SCAN+rVV10. On the face they all began from rev-vdW-DF2's spin, so one that favours another may bind it too weakly, by up to several tenths of an eV. Up to 400 °C the film is etched as RuCl3 (which is assumed to be as volatile as RuI3) in only some functionals (375 to 400 °C in RPBE), so that may be their error. Up to 400 °C the film is etched as RuO4 in only some functionals (350 °C in RPBE), so that may be their error.", "rev-vdW-DF2": 0.0, "r²SCAN+rVV10": 0.0, "optB88-vdW": 0.0, "RPBE": 0.0}, {"member": "O2 and then CH3OH", "note": "RuCl3 (which is assumed to be as volatile as RuI3) or RuO2 leaves as fast as its vapour pressure in the model allows at 400 to 600 °C in rev-vdW-DF2; 350 to 600 °C in r²SCAN+rVV10; 425 to 625 °C in optB88-vdW; 500 °C in RPBE. That rate is an upper bound, and the pressure can be several powers of ten off, so any etching, onset or end of growth there is unsure. Each functional takes free RuCl4 at its own lowest spin, with 0 unpaired electrons in rev-vdW-DF2, but 4 in r²SCAN+rVV10. On the face they all began from rev-vdW-DF2's spin, so one that favours another may bind it too weakly, by up to several tenths of an eV. Up to 400 °C the film is etched as RuO4 in only some functionals (350 °C in RPBE), so that may be their error. Up to 400 °C the film is etched as RuCl3 (which is assumed to be as volatile as RuI3) in only some functionals (375 to 400 °C in RPBE), so that may be their error.", "rev-vdW-DF2": 0.0, "r²SCAN+rVV10": 0.0, "optB88-vdW": 0.0, "RPBE": 0.0}, {"member": "O2 and then H2", "note": "With shared crowding, 0 K. The model keeps such atoms on top, for another dose to remove, so a real film may be less pure, or that solid. RuCl3 (which is assumed to be as volatile as RuI3) or RuO2 leaves as fast as its vapour pressure in the model allows at 400 to 575 °C in rev-vdW-DF2; 350 to 600 °C in r²SCAN+rVV10; 425 to 625 °C in optB88-vdW; 500 °C in RPBE. That rate is an upper bound, and the pressure can be several powers of ten off, so any etching, onset or end of growth there is unsure. Each functional takes free RuCl4 at its own lowest spin, with 0 unpaired electrons in rev-vdW-DF2, but 4 in r²SCAN+rVV10. On the face they all began from rev-vdW-DF2's spin, so one that favours another may bind it too weakly, by up to several tenths of an eV. Up to 400 °C the film is etched as RuO4 in only some functionals (400 °C in RPBE), so that may be their error.", "r²SCAN+rVV10": 100.0, "optB88-vdW": 50.0, "RPBE": 175.0}, {"member": "O2 and then NH3", "note": "RuCl3 (which is assumed to be as volatile as RuI3) or RuO2 leaves as fast as its vapour pressure in the model allows at 400 to 600 °C in rev-vdW-DF2; 350 to 600 °C in r²SCAN+rVV10; 425 to 625 °C in optB88-vdW; 500 °C in RPBE. That rate is an upper bound, and the pressure can be several powers of ten off, so any etching, onset or end of growth there is unsure. Each functional takes free RuCl4 at its own lowest spin, with 0 unpaired electrons in rev-vdW-DF2, but 4 in r²SCAN+rVV10. On the face they all began from rev-vdW-DF2's spin, so one that favours another may bind it too weakly, by up to several tenths of an eV. Up to 400 °C the film is etched as RuO4 in only some functionals (350 °C in RPBE), so that may be their error. Up to 400 °C the film is etched as RuCl3 (which is assumed to be as volatile as RuI3) in only some functionals (375 to 400 °C in RPBE), so that may be their error.", "rev-vdW-DF2": 0.0, "r²SCAN+rVV10": 0.0, "optB88-vdW": 0.0, "RPBE": 0.0}, {"member": "Si2H6", "note": "With shared crowding, 0 K. At 275 °C rev-vdW-DF2 favours solid Ru2Si3 after Si2H6, by 1.09 eV an atom. The model keeps such atoms on top, for another dose to remove, so a real film may be less pure, or that solid. RuCl3 (which is assumed to be as volatile as RuI3) leaves as fast as its vapour pressure in the model allows at 400 to 575 °C in rev-vdW-DF2; 350 to 600 °C in r²SCAN+rVV10; 425 to 625 °C in optB88-vdW. That rate is an upper bound, and the pressure can be several powers of ten off, so any etching, onset or end of growth there is unsure. Each functional takes free RuCl4 at its own lowest spin, with 0 unpaired electrons in rev-vdW-DF2, but 4 in r²SCAN+rVV10. On the face they all began from rev-vdW-DF2's spin, so one that favours another may bind it too weakly, by up to several tenths of an eV.", "optB88-vdW": 150.0, "RPBE": 375.0}, {"member": "SiH(CH3)3", "note": "RuCl3 (which is assumed to be as volatile as RuI3) leaves as fast as its vapour pressure in the model allows at 400 to 600 °C in rev-vdW-DF2; 350 to 600 °C in r²SCAN+rVV10; 425 to 650 °C in optB88-vdW. That rate is an upper bound, and the pressure can be several powers of ten off, so any etching, onset or end of growth there is unsure. Each functional takes free RuCl4 at its own lowest spin, with 0 unpaired electrons in rev-vdW-DF2, but 4 in r²SCAN+rVV10. On the face they all began from rev-vdW-DF2's spin, so one that favours another may bind it too weakly, by up to several tenths of an eV.", "rev-vdW-DF2": 0.0, "r²SCAN+rVV10": 0.0, "optB88-vdW": 50.0, "RPBE": 50.0}, {"member": "SiH4", "note": "With shared crowding, 0 K. At 275 °C rev-vdW-DF2 favours solid Ru2Si3 after SiH4, by 1.06 eV an atom. The model keeps such atoms on top, for another dose to remove, so a real film may be less pure, or that solid. RuCl3 (which is assumed to be as volatile as RuI3) leaves as fast as its vapour pressure in the model allows at 400 to 575 °C in rev-vdW-DF2; 350 to 600 °C in r²SCAN+rVV10; 425 to 625 °C in optB88-vdW. That rate is an upper bound, and the pressure can be several powers of ten off, so any etching, onset or end of growth there is unsure. Each functional takes free RuCl4 at its own lowest spin, with 0 unpaired electrons in rev-vdW-DF2, but 4 in r²SCAN+rVV10. On the face they all began from rev-vdW-DF2's spin, so one that favours another may bind it too weakly, by up to several tenths of an eV.", "optB88-vdW": 150.0, "RPBE": 375.0}, {"member": "Zn(C2H5)2", "note": "In r²SCAN+rVV10 the equations couldn't be integrated at some temperatures up to 400 °C, which count as giving no growth. That rate is an upper bound, and the pressure can be several powers of ten off, so any etching, onset or end of growth there is unsure. Each functional takes free RuCl4 at its own lowest spin, with 0 unpaired electrons in rev-vdW-DF2, but 4 in r²SCAN+rVV10. On the face they all began from rev-vdW-DF2's spin, so one that favours another may bind it too weakly, by up to several tenths of an eV. A functional was run so long at one temperature at most, so growth may start late at others too.", "rev-vdW-DF2": 0.0, "r²SCAN+rVV10": 0.0, "optB88-vdW": 0.0, "RPBE": 0.0}, {"member": "chd", "note": "RuCl3 (which is assumed to be as volatile as RuI3) leaves as fast as its vapour pressure in the model allows at 400 to 600 °C in rev-vdW-DF2; 350 to 600 °C in r²SCAN+rVV10; 425 to 600 °C in optB88-vdW. That rate is an upper bound, and the pressure can be several powers of ten off, so any etching, onset or end of growth there is unsure. Each functional takes free RuCl4 at its own lowest spin, with 0 unpaired electrons in rev-vdW-DF2, but 4 in r²SCAN+rVV10. On the face they all began from rev-vdW-DF2's spin, so one that favours another may bind it too weakly, by up to several tenths of an eV.", "rev-vdW-DF2": 0.0, "r²SCAN+rVV10": 0.0, "optB88-vdW": 0.0}]}]}